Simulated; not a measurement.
{"material": "Imma SiB₃(010) on Pbca ZnSb(010)", "family": "junctions of semiconductors and insulators", "design": {"substrate": "ZnSb", "film": "SiB3", "fit": 1}, "method": "One abrupt interface between two stoichiometric slabs in vacuum, at 0 K, with the film strained to the substrate. Indices are on the axes of each space group's standard setting. Each crystal was relaxed beforehand in r²SCAN+rVV10 in VASP. The learned potential PET-MAD ranked its faces and endings, and with D3 chose the arrangement, and but for magnetic metals and some other magnets set the film's thinning and inner displacements and each slab's far face, which DFT holds as they are. r²SCAN+rVV10 in our DFT code (PAW, 480 eV, dipole correction) relaxed up to 6 Å on each side of the interface, and the same atoms of each slab alone, for up to three pairs of endings. The values are those of the pair with the highest work of separation less the cost of its two cuts, which is the potential's less what the bare slabs gain in DFT. Band edges are those of the unstrained bulk crystals in HSE06, plus any spin–orbit shift, lined up by the atoms' potentials in each slab's middle, and followed to the interface along any field there. The spin–orbit shifts of ZnSb are from r²SCAN in VASP.", "check_against_measurements": {"summary": "The valence offsets were compared with published measurements on 103 pairs, whatever face was measured, and the conduction offsets on 40, many of them derived from measured gaps. They were 0.91 and 0.93 eV off (root mean square). Half of the valence offsets were within 0.38 eV, but 19 missed by over 1 eV, and the worst by 3.9 eV. Sorted afterwards, those with a face that is said to be made neutral by a partly filled plane, or with a warning of a field, did no better than predicting no change, and those with a gap of over 6 eV were about 1.2 eV off. The work and the dipole are unchecked. About a fifth of the library was added after this comparison: most of its magnets, ordered alloys and semimetals, every crystal of over 24 atoms, and those with Pr, Nd or a noble gas.", "properties": {"valence offset": {"bar": "missed, with a mean error in a change of 0.92 eV, against a bar of 0.35 and 1.76 for predicting no change", "least_change_taken_as_resolved": "0.95 eV"}, "conduction offset": {"bar": "missed, with a mean error in a change of 0.70 eV, against a bar of 0.35 and 1.42 for predicting no change", "least_change_taken_as_resolved": "0.95 eV"}}}, "known_limit": "Our DFT code often warns that a k-mesh, which is shifted off Γ, lacks the crystal's symmetry. For 107 bulk crystals with that warning, the HSE06 gaps were within 0.1 eV of VASP's. Its effect on the slabs is untested.", "warnings": ["Only those faces of SiB₃ that have small cells were tried, so it may have one of lower energy.", "Nothing tests how far the two crystals would react in time, or whether this interface could be grown. Other faces, endings or oxygen contents can give very different values."], "caution": "Some of these results are doubtful; see the notes after them.", "substrate": {"formula": "ZnSb", "space_group": "Pbca", "lattice_lengths_A": [6.194, 7.691, 8.097], "face": "(010)", "cells_in_the_ending": 1, "outer_planes_before_relaxing": "Zn₂Sb₂, Zn₂Sb₂ at 1.5 Å", "on_the_relaxed_bare_face": "each element's outermost atom lies at a depth of 0.0 Å for Sb and 0.9 Å for Zn", "hse06_gap_eV": 0.57, "r2scan_rvv10_gap_without_spin_orbit_coupling_eV": 0.43, "spin_orbit_coupling_included": true, "bare_ionisation_energy_eV": 4.56, "bare_electron_affinity_eV": 3.99}, "film": {"formula": "SiB3", "space_group": "Imma", "lattice_lengths_A": [8.352, 12.542, 6.2], "face": "(010)", "cells_in_the_ending": 1, "outer_planes_before_relaxing": "Si₂, Si₂ at 1.2 Å, B₄ at 1.7 Å, B₄ at 2.2 Å (the cut goes through a plane of Si₄, and leaves it partly filled, with Si₂)", "on_the_relaxed_bare_face": "each element's outermost atom lies at a depth of 0.0 Å for Si and 1.2 Å for B", "note": "The lattice lengths are the unstrained crystal's, and the bare levels the strained film's.", "hse06_gap_eV": 2.15, "r2scan_rvv10_gap_without_spin_orbit_coupling_eV": 1.53, "spin_orbit_coupling_included": false, "bare_ionisation_energy_eV": 5.77, "bare_electron_affinity_eV": 3.62}, "fit": "1 cell of SiB₃(010) on 1 of ZnSb(010), with [001] along [100], in 50.2 Å² and 176 atoms; the film is strained by −0.1% and −3.1% in the plane and +0.6% along its normal", "values": {"valence_offset_eV": -0.98, "conduction_offset_eV": 0.59, "work_of_separation_J_per_m2": 1.39, "shortest_distance_across_A": 2.23, "interface_dipole_eV": 0.22, "alignment": "straddling (type I), with the lower conduction edge in ZnSb and the higher valence edge in ZnSb"}, "standard_errors": {}, "definitions": {"valence_offset_eV": "The film's valence edge less the substrate's.", "conduction_offset_eV": "The film's conduction edge less the substrate's.", "work_of_separation_J_per_m2": "The energy to part the interface into two relaxed slabs, with the film still strained.", "shortest_distance_across_A": "The shortest distance between an atom of the substrate and one of the film.", "interface_dipole_eV": "How far joining raises the film's levels against the substrate's, from where a common vacuum level puts them."}, "search": ["the learned potential PET-MAD, with D3's dispersion, relaxed 32 placings, and has a work of separation of 1.59 J/m² for this one", "ZnSb ends, before relaxing and in one cell of its face, in Zn₂Sb₂, Zn₂Sb₂ at 1.5 Å", "SiB₃ ends, before relaxing and in one cell of its face, in Si₂, Si₂ at 1.2 Å, B₄ at 1.7 Å, B₄ at 2.2 Å (the cut goes through a plane of Si₄, and leaves it partly filled, with Si₂)"], "other_endings": [], "bonding": "shortest distance across 2.23 Å (B–Sb, the film's atom first); contacts within 1.17 times their covalent radii and 0.7 Å of both atoms' shortest: B–Sb 2.0 per nm² at 2.23 Å, B–Zn 2.0 per nm² at 2.27 Å, Si–Zn 8.0 per nm² at 2.45–2.72 Å, Si–Sb 4.0 per nm² at 2.49–2.61 Å", "structure": {"cell_A": [[6.194, 0.0, 0.0], [0.0, 8.097, 0.0], [0.0, 0.0, 60.48]], "symbols": "Zn Zn Sb Sb Sb Sb Zn Zn Zn Zn Sb Sb Sb Sb Zn Zn Zn Zn Sb Sb Sb Sb Zn Zn Zn Zn Sb Sb Sb Sb Zn Zn Zn Zn Sb Sb Sb Sb Zn Zn Zn Zn Sb Sb Sb Sb Zn Zn Si Si Si Si B B B B B B B B B B B B B B B B B B B B B B B B Si Si Si Si Si Si Si Si B B B B B B B B B B B B B B B B B B B B B B B B Si Si Si Si Si Si Si Si B B B B B B B B B B B B B B B B B B B B B B B B Si Si Si Si Si Si Si Si B B B B B B B B B B B B B B B B B B B B B B B B Si Si Si Si", "substrate_atoms": 48, "positions_from_the_learned_potential_A": [[2.54, 7.17, 7.91], [5.64, 4.98, 7.9], [0.86, 0.86, 6.95], [3.95, 3.2, 6.94], [5.23, 7.44, 8.52], [2.13, 4.7, 8.52], [3.18, 1.38, 8.7], [0.09, 2.67, 8.7], [0.2, 7.08, 10.89], [3.3, 5.07, 10.89], [2.18, 0.89, 11.1], [5.28, 3.17, 11.1], [3.98, 7.21, 12.35], [0.88, 4.93, 12.35], [5.95, 1.02, 12.52], [2.86, 3.02, 12.52], [2.86, 7.07, 14.75], [5.95, 5.07, 14.75], [0.88, 0.89, 14.92], [3.98, 3.16, 14.92], [5.31, 7.21, 16.2], [2.22, 4.93, 16.2], [3.34, 1.02, 16.36], [0.24, 3.02, 16.36], [0.24, 7.07, 18.59], [3.34, 5.07, 18.59], [2.22, 0.89, 18.76], [5.31, 3.16, 18.76], [3.98, 7.21, 20.04], [0.88, 4.93, 20.04], [5.95, 1.02, 20.21], [2.86, 3.02, 20.21], [2.86, 7.07, 22.44], [5.95, 5.07, 22.44], [0.88, 0.89, 22.61], [3.98, 3.16, 22.61], [5.34, 7.19, 23.89], [2.13, 4.93, 23.85], [3.32, 1.02, 23.99], [0.19, 2.99, 24.18], [0.02, 6.34, 26.41], [2.41, 5.24, 26.56], [1.94, 1.89, 26.21], [4.86, 4.01, 26.33], [3.59, 7.75, 26.7], [0.14, 3.42, 28.64], [5.88, 0.89, 27.13], [2.82, 3.3, 28.45], [0.33, 2.98, 53.52], [2.54, 3.82, 53.54], [6.07, 0.66, 52.6], [2.99, 6.14, 52.6], [2.97, 2.2, 52.29], [6.1, 6.55, 52.15], [2.95, 0.26, 52.15], [6.08, 4.61, 52.29], [4.36, 1.25, 51.75], [4.69, 5.56, 51.75], [1.57, 1.27, 51.68], [1.29, 5.54, 51.68], [3.95, 2.78, 50.91], [5.14, 6.88, 50.7], [3.91, 8.03, 50.7], [5.11, 4.03, 50.91], [2.05, 8.03, 50.65], [0.83, 4.02, 50.86], [2.04, 2.79, 50.86], [0.82, 6.88, 50.65], [4.41, 1.41, 49.93], [4.65, 5.4, 49.92], [1.6, 1.41, 49.85], [1.26, 5.4, 49.85], [3.0, 0.54, 49.32], [6.05, 4.47, 49.42], [3.01, 2.34, 49.42], [6.05, 6.27, 49.32], [6.1, 1.41, 48.85], [2.96, 5.4, 48.85], [3.37, 7.6, 47.65], [5.69, 7.32, 47.64], [3.38, 3.26, 47.64], [5.69, 3.54, 47.65], [2.97, 5.43, 46.44], [6.1, 1.38, 46.44], [6.06, 6.34, 45.91], [3.0, 2.29, 45.91], [6.06, 4.52, 45.91], [3.0, 0.48, 45.91], [1.27, 5.43, 45.43], [1.59, 1.38, 45.43], [4.66, 5.43, 45.36], [4.4, 1.38, 45.36], [0.83, 6.86, 44.51], [2.03, 2.82, 44.51], [0.83, 4.0, 44.51], [2.04, 8.04, 44.51], [5.13, 4.0, 44.47], [3.93, 8.04, 44.47], [5.13, 6.87, 44.47], [3.93, 2.82, 44.47], [1.3, 5.43, 43.62], [1.57, 1.38, 43.62], [4.69, 5.43, 43.55], [4.37, 1.38, 43.55], [6.1, 4.52, 43.07], [2.97, 0.48, 43.07], [6.1, 6.34, 43.07], [2.97, 2.29, 43.07], [3.0, 5.43, 42.54], [6.06, 1.38, 42.54], [0.28, 3.55, 41.34], [2.59, 3.27, 41.34], [0.28, 7.31, 41.34], [2.59, 7.59, 41.34], [6.06, 1.38, 40.13], [3.0, 5.43, 40.13], [2.97, 2.29, 39.6], [6.09, 6.34, 39.6], [2.97, 0.48, 39.6], [6.1, 4.53, 39.6], [4.37, 1.38, 39.12], [4.69, 5.43, 39.12], [1.57, 1.38, 39.05], [1.3, 5.43, 39.05], [3.93, 2.82, 38.2], [5.13, 6.87, 38.2], [3.93, 8.05, 38.2], [5.13, 4.0, 38.2], [2.04, 8.04, 38.16], [0.83, 4.0, 38.16], [2.03, 2.82, 38.16], [0.83, 6.87, 38.16], [4.4, 1.38, 37.31], [4.66, 5.43, 37.31], [1.6, 1.38, 37.24], [1.27, 5.43, 37.24], [3.0, 0.48, 36.76], [6.06, 4.52, 36.76], [3.0, 2.29, 36.76], [6.06, 6.34, 36.76], [6.1, 1.38, 36.23], [2.97, 5.43, 36.23], [3.37, 7.6, 35.03], [5.69, 7.32, 35.03], [3.38, 3.26, 35.03], [5.69, 3.54, 35.03], [2.96, 5.43, 33.82], [6.1, 1.38, 33.81], [6.05, 6.34, 33.29], [3.01, 2.29, 33.29], [6.05, 4.52, 33.31], [3.0, 0.47, 33.29], [1.26, 5.42, 32.83], [1.61, 1.39, 32.81], [4.65, 5.42, 32.76], [4.4, 1.38, 32.75], [0.83, 6.85, 31.9], [2.04, 2.82, 31.89], [0.82, 3.98, 31.93], [2.03, 8.05, 31.9], [5.13, 3.98, 31.89], [3.92, 8.05, 31.87], [5.12, 6.86, 31.85], [3.93, 2.81, 31.85], [1.31, 5.39, 31.04], [1.57, 1.4, 31.0], [4.67, 5.4, 30.97], [4.38, 1.37, 30.94], [6.08, 4.54, 30.53], [2.97, 0.5, 30.48], [6.09, 6.29, 30.47], [2.98, 2.29, 30.44], [2.99, 5.29, 29.94], [6.08, 1.2, 29.9], [0.34, 7.26, 28.73], [2.62, 7.36, 28.99]], "relaxed_positions_A": [[2.54, 7.17, 7.91], [5.64, 4.98, 7.9], [0.86, 0.86, 6.95], [3.95, 3.2, 6.94], [5.23, 7.44, 8.52], [2.13, 4.7, 8.52], [3.18, 1.38, 8.7], [0.09, 2.67, 8.7], [0.2, 7.08, 10.89], [3.3, 5.07, 10.89], [2.18, 0.89, 11.1], [5.28, 3.17, 11.1], [3.98, 7.21, 12.35], [0.88, 4.93, 12.35], [5.95, 1.02, 12.52], [2.86, 3.02, 12.52], [2.86, 7.07, 14.75], [5.95, 5.07, 14.75], [0.88, 0.89, 14.92], [3.98, 3.16, 14.92], [5.31, 7.21, 16.2], [2.22, 4.93, 16.2], [3.34, 1.02, 16.36], [0.24, 3.02, 16.36], [0.24, 7.07, 18.59], [3.34, 5.07, 18.59], [2.22, 0.89, 18.76], [5.31, 3.16, 18.76], [3.98, 7.21, 20.04], [0.88, 4.93, 20.04], [5.95, 1.02, 20.21], [2.86, 3.02, 20.21], [2.86, 7.07, 22.44], [5.95, 5.07, 22.44], [0.88, 0.89, 22.61], [3.98, 3.16, 22.61], [5.37, 7.18, 23.88], [2.13, 4.91, 23.85], [3.36, 1.01, 24.0], [0.18, 2.99, 24.16], [-0.15, 6.4, 26.47], [2.36, 5.3, 26.54], [1.88, 1.86, 26.24], [4.78, 3.98, 26.39], [3.54, 7.75, 26.7], [0.2, 3.47, 28.61], [5.83, 0.89, 27.21], [2.91, 3.3, 28.45], [0.35, 2.97, 53.56], [2.57, 3.81, 53.57], [6.09, 0.65, 52.64], [3.01, 6.13, 52.64], [3.0, 2.19, 52.33], [6.13, 6.54, 52.18], [2.98, 0.25, 52.19], [6.11, 4.6, 52.33], [4.39, 1.24, 51.79], [4.71, 5.55, 51.78], [1.6, 1.26, 51.72], [1.32, 5.53, 51.72], [3.97, 2.77, 50.95], [5.17, 6.87, 50.73], [3.93, 8.02, 50.73], [5.13, 4.02, 50.95], [2.07, 8.01, 50.69], [0.85, 4.01, 50.89], [2.06, 2.78, 50.9], [0.84, 6.87, 50.69], [4.44, 1.4, 49.96], [4.68, 5.39, 49.96], [1.63, 1.4, 49.89], [1.29, 5.39, 49.89], [3.03, 0.53, 49.36], [6.07, 4.46, 49.45], [3.04, 2.33, 49.45], [6.08, 6.26, 49.35], [6.13, 1.4, 48.89], [2.99, 5.39, 48.89], [3.4, 7.58, 47.68], [5.71, 7.31, 47.68], [3.4, 3.25, 47.68], [5.71, 3.53, 47.68], [2.99, 5.42, 46.48], [6.12, 1.37, 46.47], [6.09, 6.33, 45.95], [3.02, 2.28, 45.94], [6.09, 4.51, 45.95], [3.02, 0.47, 45.95], [1.3, 5.42, 45.47], [1.62, 1.37, 45.46], [4.69, 5.42, 45.4], [4.43, 1.37, 45.4], [0.86, 6.85, 44.55], [2.06, 2.81, 44.55], [0.86, 3.99, 44.55], [2.06, 8.03, 44.54], [5.16, 3.99, 44.51], [3.96, 8.03, 44.51], [5.16, 6.86, 44.51], [3.96, 2.81, 44.51], [1.33, 5.42, 43.66], [1.59, 1.37, 43.66], [4.72, 5.42, 43.59], [4.4, 1.37, 43.59], [6.12, 4.51, 43.11], [2.99, 0.47, 43.11], [6.12, 6.33, 43.11], [2.99, 2.28, 43.11], [3.03, 5.42, 42.58], [6.09, 1.37, 42.58], [0.3, 3.54, 41.37], [2.62, 3.26, 41.37], [0.31, 7.3, 41.37], [2.62, 7.58, 41.37], [6.09, 1.37, 40.17], [3.02, 5.42, 40.17], [2.99, 2.28, 39.64], [6.12, 6.33, 39.63], [2.99, 0.47, 39.64], [6.12, 4.52, 39.64], [4.4, 1.37, 39.16], [4.72, 5.42, 39.16], [1.59, 1.37, 39.09], [1.33, 5.42, 39.09], [3.96, 2.81, 38.24], [5.16, 6.85, 38.24], [3.96, 8.03, 38.24], [5.16, 3.99, 38.24], [2.06, 8.03, 38.2], [0.86, 3.99, 38.2], [2.06, 2.81, 38.2], [0.86, 6.86, 38.2], [4.43, 1.37, 37.35], [4.69, 5.42, 37.35], [1.62, 1.37, 37.28], [1.3, 5.42, 37.28], [3.02, 0.46, 36.8], [6.09, 4.51, 36.8], [3.02, 2.28, 36.8], [6.09, 6.33, 36.8], [6.12, 1.37, 36.27], [2.99, 5.42, 36.27], [3.4, 7.58, 35.06], [5.71, 7.31, 35.06], [3.4, 3.25, 35.06], [5.71, 3.53, 35.06], [2.99, 5.42, 33.86], [6.13, 1.37, 33.85], [6.1, 6.34, 33.32], [3.03, 2.29, 33.31], [6.1, 4.5, 33.34], [3.03, 0.46, 33.31], [1.3, 5.41, 32.86], [1.63, 1.38, 32.83], [4.7, 5.41, 32.8], [4.43, 1.37, 32.78], [0.87, 6.85, 31.92], [2.08, 2.81, 31.91], [0.86, 3.97, 31.96], [2.07, 8.04, 31.92], [5.18, 3.97, 31.92], [3.97, 8.04, 31.89], [5.16, 6.84, 31.88], [3.97, 2.8, 31.88], [1.35, 5.38, 31.08], [1.6, 1.39, 31.01], [4.71, 5.39, 31.0], [4.42, 1.37, 30.96], [6.13, 4.54, 30.55], [3.01, 0.49, 30.49], [6.13, 6.29, 30.5], [3.01, 2.29, 30.48], [3.03, 5.29, 29.99], [6.11, 1.22, 29.9], [0.37, 7.24, 28.77], [2.67, 7.34, 28.99]], "largest_force_eV_per_A": 0.018}, "notes_on_the_results": {"warnings": ["SiB₃'s bare levels, and so the dipole, are those of its partly filled plane, and may be far from a real surface's. So may the line-up, where the crystals hardly bond.", "The joined cell has next to no gap in r²SCAN, so the offsets depend on how the states there are filled.", "The joined cell has rearranged, moving an atom of Sb in ZnSb by 1.8 Å, and another search could end elsewhere.", "The comparison with measurements had no search of the whole zone, and took every spin–orbit shift from r²SCAN, so it doesn't test how the edges of ZnSb and SiB₃ are found here."]}, "run_times": ["structure search with the learned potential PET-MAD and D3 (176 atoms): 608 s on 16 vCPUs (AMD EPYC).", "r²SCAN+rVV10 potentials and edges of a bulk crystal in our DFT code, 2 runs (16 to 32 atoms): 7 to 14 s each on 16 vCPUs (AMD EPYC).", "HSE06 band edges of a bulk crystal in our DFT code, 2 runs (16 to 32 atoms): 16 to 23 s each on 16 vCPUs (AMD EPYC, Intel Xeon).", "r²SCAN+rVV10 relaxation of a slab in our DFT code, 3 runs (48 to 176 atoms): 51 to 472 s each on 16 vCPUs (AMD EPYC, Intel Xeon).", "r²SCAN+rVV10 single point of a slab in our DFT code, 3 runs (48 to 176 atoms): 46 to 340 s each on 16 vCPUs (AMD EPYC, Intel Xeon).", "HSE06 band edges of ZnSb, at listed points and over the zone, in our DFT code (16 atoms): 21 s on 16 vCPUs (AMD EPYC).", "HSE06 band edges of SiB₃, at listed points and over the zone, in our DFT code (32 atoms): 24 s on 16 vCPUs (AMD EPYC)."]}